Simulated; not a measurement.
{"formula": "Ag2B2Se3S", "space_group": "C2", "property": "quasiparticle band gap", "method": {"name": "G₀W₀ from r²SCAN with the DFT code's correction for the incomplete basis, without phonons or spin–orbit coupling, but for the values that name the coupling", "program": "The DFT code, with the basis correction from", "known_error": "In our tests on 29 compounds of Ag, G₀W₀ from r²SCAN with the basis correction and the self-energy's diagonal alone missed 16 measured band gaps by 0.2 eV on average (by 7% in the median) and by 0.4 at worst, and was too wide in 4 and too narrow in 12. It lay from 0.27 eV below to 0.70 eV above the 13 measured optical gaps, which excitons can lower, and differed from them by 9% in the median. Spin–orbit coupling was included in those tests."}, "notes": ["For the gap with spin–orbit coupling, each band edge is moved as the coupling moves it in r²SCAN."], "caution": "The crystal's structure or ground state is in some doubt; see the notes after the results.", "structure": {"cell": {"a": 10.327, "b": 5.816, "c": 5.63, "beta": 120.14}, "sites": [["Ag", "4c", 0.1112, 0, 0.8799], ["B", "4c", 0.1215, 0.4686, 0.3835], ["Se", "2a", 0, 0.6316, 0], ["Se", "4c", 0.2601, 0.2323, 0.3364], ["S", "2b", 0, 0.3084, 0.5]], "relaxed_in": "r²SCAN", "starting_structure": "a guess, made by putting other elements into a known structure and scaling its cell"}, "values": {"band_gap_eV": 2.84, "gap_type": "direct", "valence_top_at": "Γ", "conduction_bottom_at": "Γ", "least_direct_gap_eV": 2.84, "numerical_error_eV": 0.25, "quasiparticle_weight_at_valence_top": 0.78, "quasiparticle_weight_at_conduction_bottom": 0.81, "gap_between_the_same_states_in_r²SCAN_eV": 2.07, "gap_between_the_same_states_with_bare_exchange_eV": 8.2, "band_gap_with_spin_orbit_eV": 2.82, "least_direct_gap_with_spin_orbit_eV": 2.82}, "ground_state": {"method": "r²SCAN", "program": "dft", "energy_above_hull_meV_per_atom": 64, "band_gap_eV": 2.07, "magnetic_order": "none"}, "notes_on_the_results": {"notes": ["On 48 k-points, with the screening and the empty bands cut off at 100 eV, G₀W₀'s gap is an unconverged 2.50 eV between the final edge states. Extrapolating the mesh, from 16 and 48 points, changes that by +0.02 eV. The DFT code's own correction for the incomplete basis, taken from two further runs on that finer mesh, one without it and one with it and with the program's own choice of bands and screening cutoff, changes it by +0.33 eV. The numerical error is about ±0.25 eV, mostly from the basis. The basis's share of that error isn't measured for this crystal, but is taken as 40% of the correction, and at least 0.25 eV.", "The compact d levels of Ag converge very slowly with the basis in GW, so where they form a band edge, the gap rests on the DFT code's correction for that basis, and may be off by a few tenths of an eV.", "As is usual, this G₀W₀ takes only the self-energy's diagonal, and linearises the quasiparticle equation. The weights Z are from the runs without the basis correction.", "The DFT code gives the quasiparticle levels and their correction for the basis, and our own scripts extrapolate them in k-points and interpolate them onto a denser mesh of k-points.", "The remaining notes are on the crystal's structure and ground state.", "The crystal's relaxation moved far from the starting structure."]}, "run_times": {"this_property": ["G₀W₀@r²SCAN quasiparticle energies with their ground state (8 atoms, 16 k-points, 381 bands, 100 eV screening cutoff): 16 s on 4 vCPUs (Intel Xeon).", "G₀W₀@r²SCAN quasiparticle energies with their ground state (8 atoms, 48 k-points, 381 bands, 100 eV screening cutoff): 26 s on 16 vCPUs (Intel Xeon).", "r²SCAN single point with band energies, 2 runs (8 atoms, 4×4×4 k-mesh): 8 s (bands at 1 k-point) and 10 s (bands at 10 k-points) on 4 vCPUs (Intel Xeon).", "G₀W₀@r²SCAN quasiparticle energies without the basis correction, with their ground state (8 atoms, 48 k-points, 381 bands, 100 eV screening cutoff): 2.6 min on 4 vCPUs (Intel Xeon).", "G₀W₀@r²SCAN quasiparticle energies with the basis correction, with their ground state (8 atoms, 48 k-points, 260 bands, 100 eV screening cutoff): 2.7 min on 4 vCPUs (Intel Xeon).", "r²SCAN+SOC single point with band energies (8 atoms, 4×4×4 k-mesh, with a search for the band edges over many further k-points): 15 s on 16 vCPUs (Intel Xeon).", "Together these used 35 vCPU-minutes."]}}